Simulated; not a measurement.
{"formula": "Tl(NO3)2", "space_group": "P1", "property": "orbital make-up of the electronic states", "method": {"name": "r²SCAN, with Löwdin's projections of the states", "program": "our DFT code", "known_error": "In our tests on 61 crystals, our DFT code and VASP agreed within 0.05 eV on a centre and 1 point on a share nine times in ten, but another choice of orbitals often changes a share by 10 to 60% of itself, and typically moves a centre by 0.1 eV, or by 0.3 for an early metal's d and 0.7 for a metal's p."}, "notes": ["Our DFT code projects the states on free atoms' orbitals, made orthogonal by Löwdin's method, and our own script averages over energy, so counts and shares are approximate.", "A shell's centre is the mean energy of the middle 80% of its filled states, over all its element's atoms, and its marks are the means around their 10% and 90% points. Its count includes its share of the bonds, so a formally empty shell has one too.", "Energies are from the valence-band top, and states are counted down to −12 eV, or −17 for Tl 6s. A shell may have gaps between its marks, so its centre is a mean and needn't be a level. Weight in a distant band can pull a mark far out, and the centre too.", "The shares of the highest filled and the lowest empty state are means over any states that are degenerate with them. Those within 0.3 eV can differ, since a flatter band nearby can outweigh that state.", "The rest of the states lies in shells that aren't named, such as most elements' outer s, or in no orbital, as between the atoms.", "These states are calculated without spin–orbit coupling, which would split Tl 6p.", "The remaining notes are on the crystal's structure and ground state.", "The gap in r²SCAN is typically 20 to 30% too narrow, by our tests."], "caution": "Some of these results are doubtful; see the notes after them.", "values": {"filled_shells": {"Tl 6s": {"electrons_per_atom": 1.4, "centre_eV": -3.0, "lower_mark_eV": -7.2, "upper_mark_eV": -0.6}, "Tl 6p": {"electrons_per_atom": 0.6, "centre_eV": -5.32, "lower_mark_eV": -10.1, "upper_mark_eV": -1.4}, "N 2p": {"electrons_per_atom": 1.8, "centre_eV": -7.62, "lower_mark_eV": -8.3, "upper_mark_eV": -6.9}, "O 2p": {"electrons_per_atom": 4.4, "centre_eV": -3.16, "lower_mark_eV": -8.3, "upper_mark_eV": -0.5}}, "shares_within_0.3_eV_of_the_valence_band_top_percent": {"O 2p": 94, "Tl 6s": 4, "Tl 6p": 1, "the rest": 1}, "shares_within_0.3_eV_of_the_conduction_band_bottom_percent": {"Tl 6s": 53, "O 2p": 39, "Tl 6p": 2, "N 2p": 1, "the rest": 5}, "shares_of_the_highest_filled_state_percent": {"O 2p": 83, "Tl 6s": 15, "Tl 6p": 1, "the rest": 1}, "shares_of_the_lowest_empty_state_percent": {"Tl 6s": 51, "O 2p": 36, "Tl 6p": 6, "N 2p": 1, "the rest": 6}}, "structure": {"cell": {"a": 5.044, "b": 7.698, "c": 7.822, "alpha": 82.26, "beta": 68.27, "gamma": 68.85}, "sites": [["Tl", "1a", 0, 0, 0], ["Tl", "1a", 0.5113, 0.4704, 0.4539], ["N", "1a", 0.4126, 0.6595, 0.8512], ["N", "1a", 0.3638, 0.2555, 0.1022], ["N", "1a", 1.0375, 0.1703, 0.6477], ["N", "1a", 0.8549, 0.8223, 0.3395], ["O", "1a", 0.2129, 0.1447, 0.7421], ["O", "1a", -0.0172, 0.9412, 0.318], ["O", "1a", 0.1863, 0.7429, 0.7988], ["O", "1a", 0.1394, 0.3939, 0.1358], ["O", "1a", 0.4405, 0.7412, 0.9713], ["O", "1a", 0.3791, 0.1022, 0.0553], ["O", "1a", 0.5936, 0.5084, 0.7886], ["O", "1a", 0.609, 0.2635, 0.1153], ["O", "1a", 0.8177, 1.116, 0.7134], ["O", "1a", 0.772, 0.8037, 0.2084], ["O", "1a", 0.8125, 0.7253, 0.4778], ["O", "1a", 1.0985, 0.2496, 0.4979]], "relaxed_in": "r²SCAN", "starting_structure": "a guess, made by putting other elements into another crystal's structure, and relaxing or resizing it with learned potentials"}, "ground_state": {"method": "r²SCAN", "program": "our DFT code", "energy_above_hull_meV_per_atom": 0, "magnetic_order": "none"}, "notes_on_the_results": {"notes": ["What a shell has below the lowest energy that is counted, as in the 2s bands of N, O and F, is left out, so its count can be short. That limit may run through a band here, so the marks and centres of Tl 6p may depend on it.", "The remaining notes are on the crystal's structure and ground state.", "The crystal's relaxation moved far from the starting structure."]}, "run_times": {"this_property": ["Our DFT code, r²SCAN single point with density of states (18 atoms, 96 k-points, 768-point k-mesh for the density of states): 3.2 min on 16 vCPUs (Intel Xeon)."]}}